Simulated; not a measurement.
{"formula": "Ca10(PO4)6Te", "space_group": "P-3", "property": "surface energy and band edges", "of": {"face": "(0 0 0 1)", "termination": "Ca, with 3 O at 0.83 Å beneath it as cut"}, "method": {"name": "r²SCAN on a slab", "program": "dft"}, "notes": ["The cut isn't flat, but goes round some atoms.", "The cut breaks 15.1 Ca–O (2.36 to 2.39 Å) bonds per nm², for the two new faces together.", "The slab is bare and stoichiometric. A learned potential (PET-OMat) chose its cut and starting positions, from which r²SCAN relaxed it, with its middle held.", "The values leave out spin–orbit coupling.", "The remaining notes are on the crystal's structure and ground state.", "The gap in r²SCAN is typically 20 to 30% too narrow, by our tests.", "With spin–orbit coupling a gap in r²SCAN is usually too narrow, so it needn't be nearer the real one than the gap without."], "caution": "Some of these results are doubtful; see the notes after them.", "structure": {"cell": {"a": 9.58, "c": 6.847}, "sites": [["Ca", "2d", "1/3", "2/3", 0.0098], ["Ca", "2d", "1/3", "2/3", 0.5187], ["Ca", "6g", 0.0176, 0.273, 0.7398], ["P", "6g", 0.0302, 0.4024, 0.2476], ["O", "6g", 0.0735, 0.3096, 0.3977], ["O", "6g", 0.0965, 0.3964, 0.0461], ["O", "6g", 0.1171, 0.5838, 0.3031], ["O", "6g", 0.1548, 0.6706, 0.7523], ["Te", "1a", 0, 0, 0]], "relaxed_in": "r²SCAN", "starting_structure": "a guess, made by putting other elements into another crystal's structure, and relaxing or resizing it with learned potentials", "slab": {"atoms": 123, "thickness_A": 20.5, "surface_cell": {"a": 9.58, "b": 9.58, "gamma": 120.0}}}, "values": {"surface_energy_J_per_m2": null, "ionisation_energy_eV": null, "electron_affinity_eV": null}, "ground_state": {"method": "r²SCAN", "program": "dft", "energy_above_hull_meV_per_atom": 0, "magnetic_order": "none"}, "notes_on_the_results": {"notes": ["More than 3.5 Å below the face, neighbouring atoms move 0.5 Å against each other as the slab relaxes, so it may no longer be a piece of this crystal. So its figures are unreliable, and none is given as a value.", "The remaining notes are on the crystal's structure and ground state.", "The ground state's band edges weren't searched for again with spin–orbit coupling, so its gap with that may be too wide."], "on_the_method": {"known_error": "None applies, since it gives no value."}}, "run_times": {"this_property": ["The learned potential PET-OMat, first guess at the structure, which DFT may not use (41 atoms): 8 s on 4 vCPUs (AMD EPYC).", "The learned potential PET-OMat, screening and relaxations of candidate slabs, 4 runs: from 4.5 min (at most 128 atoms, 1 face) to 18 min (at most 128 atoms, 9 faces) on 16 vCPUs (AMD EPYC), summing to 44 min.", "r²SCAN relaxation in a fixed cell, 6 runs (4 k-points, cell with vacuum): from 73 s (123 atoms, 7 steps) to 2.9 min (123 atoms, 8 steps) on 16 vCPUs (Intel Xeon), summing to 11 min.", "r²SCAN single point, 12 runs: from 14 s (41 atoms, 36 k-points) to 11 min (123 atoms, 30 k-points, cell with vacuum) on 16 vCPUs (Intel Xeon), summing to 29 min.", "r²SCAN single point, 2 runs (41 atoms, 30 k-points): 38 to 53 s each on 4 vCPUs (Intel Xeon).", "r²SCAN single point with band energies, 3 runs (123 atoms, cell with vacuum): from 2.1 min (9 k-points, bands at 6 k-points) to 4.2 min (6 k-points, bands at 14 k-points) on 16 vCPUs (Intel Xeon), summing to 10 min.", "r²SCAN single point with band energies, 2 runs (41 atoms, 12 k-points, bands at 1 k-point): 19 to 20 s each on 4 vCPUs (Intel Xeon).", "HSE06 single point with band energies (41 atoms, 12 k-points, bands at 1 k-point): 40 s on 16 vCPUs (Intel Xeon).", "HSE06 single point, 2 runs (82 atoms, 4 k-points, cell with vacuum): 2.6 to 3.3 min each on 16 vCPUs.", "Together these used 27 vCPU-hours.", "These runs were for 4 cuts of its faces together."]}}